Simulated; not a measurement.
{"property": "capture of carriers at a defect's level", "host": "rutile SnO₂", "formula": "SnO2", "space_group": "P4_2/mnm", "defect": "N on a site of O", "symbol": "N_O", "level": "(+2/+1)", "method": "Every value is calculated by DFT, and not measured, in a plane-wave PAW program. The cell has 120 sites, on r²SCAN's lattice. Each charge's start came from a search of many sites, shapes and spins in r²SCAN and HSE06, on an earlier build. HSE06 relaxed those starts. To find two states that a downhill path joins, one charge's structure is then given the other charge and relaxed. There is no spin–orbit coupling, dispersion term, vibrational entropy or narrowing of the gap by vibrations.", "no_result_in_HSE06": "When the lowest N_O(+2) was given an electron, a carrier stayed spread over the cell as it relaxed. When the lowest N_O(+1) was given a hole, a carrier stayed spread over the cell as it relaxed. No two localised states with their level in the gap were obtained. So it has no curves, which doesn't show that the real defect lacks this level.", "run_times": ["HSE06 relaxation and search for lower electronic states in the DFT code, 4 runs (120 atoms): 19 to 29 s each on one H100."]}